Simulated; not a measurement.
{"material": "Fm-3m Ar(110) on Pnma GdAlO₃(100)", "family": "junctions of semiconductors and insulators", "design": {"substrate": "GdAlO3", "film": "Ar", "fit": 1}, "method": "One abrupt interface between two stoichiometric slabs in vacuum, at 0 K, with the film strained to the substrate. Indices are on the axes of each space group's standard setting. Each crystal was relaxed beforehand in r²SCAN+rVV10 in VASP. The learned potential PET-MAD ranked its faces and endings, and with D3 chose the arrangement, and but for magnetic metals and some other magnets set the film's thinning and inner displacements and each slab's far face, which DFT holds as they are. r²SCAN+rVV10 in our DFT code (PAW, 480 eV, dipole correction) relaxed up to 6 Å on each side of the interface, and the same atoms of each slab alone, for up to three pairs of endings. The values are those of the pair with the highest work of separation less the cost of its two cuts, which is the potential's less what the bare slabs gain in DFT. Band edges are those of the unstrained bulk crystals in HSE06, plus any spin–orbit shift from r²SCAN in VASP, lined up by the atoms' potentials in each slab's middle, and followed to the interface along any field there.", "check_against_measurements": {"summary": "The valence offsets were compared with published measurements on 103 pairs, whatever face was measured, and the conduction offsets on 40, many of them derived from measured gaps. They were 0.91 and 0.93 eV off (root mean square). Half of the valence offsets were within 0.38 eV, but 19 missed by over 1 eV, and the worst by 3.9 eV. Sorted afterwards, those with a face that is said to be made neutral by a partly filled plane, or with a warning of a field, did no better than predicting no change, and those with a gap of over 6 eV were about 1.2 eV off. The work and the dipole are unchecked. About a fifth of the library was added after this comparison: most of its magnets, ordered alloys and semimetals, every crystal of over 24 atoms, and those with Pr, Nd or a noble gas.", "properties": {"valence offset": {"bar": "missed, with a mean error in a change of 0.92 eV, against a bar of 0.35 and 1.76 for predicting no change", "least_change_taken_as_resolved": "0.95 eV"}, "conduction offset": {"bar": "missed, with a mean error in a change of 0.70 eV, against a bar of 0.35 and 1.42 for predicting no change", "least_change_taken_as_resolved": "0.95 eV"}}}, "known_limit": "Where our DFT code holds a lanthanide's 4f shell in the core, it uses pslibrary's PAW files with an added f projector. That projector was set by agreement with VASP, so a repeat in VASP isn't wholly independent. Our DFT code often warns that a k-mesh, which is shifted off Γ, lacks the crystal's symmetry. For 107 bulk crystals with that warning, the HSE06 gaps were within 0.1 eV of VASP's. Its effect on the slabs is untested.", "warnings": ["The 4f electrons of Gd are held in the core, as for a trivalent atom, by pslibrary's PAW files with an added f projector that was set by agreement with VASP.", "Nothing tests how far the two crystals would react in time, or whether this interface could be grown. Other faces, endings or oxygen contents can give very different values."], "substrate": {"formula": "GdAlO3", "space_group": "Pnma", "lattice_lengths_A": [5.278, 7.403, 5.214], "face": "(100)", "cells_in_the_ending": 1, "outer_planes_before_relaxing": "O₂, GdAl₂O₂ at 1.1 Å, Gd at 1.3 Å, O₂ at 2.3 Å", "on_the_relaxed_bare_face": "each element's outermost atom lies at a depth of 0.0 Å for O, 0.7 Å for Gd and 1.0 Å for Al", "hse06_gap_eV": 6.84, "r2scan_rvv10_gap_without_spin_orbit_coupling_eV": 5.81, "spin_orbit_coupling_included": true, "bare_ionisation_energy_eV": 7.83, "bare_electron_affinity_eV": 0.99}, "film": {"formula": "Ar", "space_group": "Fm-3m", "lattice_lengths_A": [5.176, 5.176, 5.176], "face": "(110)", "cells_in_the_ending": 1, "outer_planes_before_relaxing": "Ar, Ar at 1.8 Å", "note": "The lattice lengths are the unstrained crystal's, and the bare levels the strained film's.", "hse06_gap_eV": 10.41, "r2scan_rvv10_gap_without_spin_orbit_coupling_eV": 9.53, "spin_orbit_coupling_included": false, "bare_ionisation_energy_eV": 10.9, "bare_electron_affinity_eV": 0.49}, "fit": "2 cells of Ar(110) on 1 of GdAlO₃(100), with [001] along [001], in 38.6 Å² and 90 atoms; the film is strained by +1.1% and +0.7% in the plane and −0.4% along its normal", "values": {"valence_offset_eV": -3.64, "conduction_offset_eV": -0.06, "work_of_separation_J_per_m2": 0.22, "shortest_distance_across_A": 3.12, "interface_dipole_eV": -0.56, "alignment": "between types I and II, as the two conduction edges are nearly level"}, "standard_errors": {}, "definitions": {"valence_offset_eV": "The film's valence edge less the substrate's.", "conduction_offset_eV": "The film's conduction edge less the substrate's.", "work_of_separation_J_per_m2": "The energy to part the interface into two relaxed slabs, with the film still strained.", "shortest_distance_across_A": "The shortest distance between an atom of the substrate and one of the film.", "interface_dipole_eV": "How far joining raises the film's levels against the substrate's, from where a common vacuum level puts them."}, "search": ["the learned potential PET-MAD, with D3's dispersion, relaxed 32 placings, and has a work of separation of 0.17 J/m² for this one", "GdAlO₃ ends, before relaxing and in one cell of its face, in O₂, GdAl₂O₂ at 1.1 Å, Gd at 1.3 Å, O₂ at 2.3 Å", "the potential has no spin, and was given Y in place of Gd"], "other_endings": [], "bonding": "shortest distance across 3.12 Å (Ar–Gd, the film's atom first); contacts within 1.17 times their covalent radii and 0.7 Å of both atoms' shortest: Ar–Gd 2.6 per nm² at 3.12 Å", "structure": {"cell_A": [[5.214, 0.0, 0.0], [0.0, 7.403, 0.0], [0.0, 0.0, 50.4]], "symbols": "O O Gd O Al Al O Gd O O O O Gd O Al Al O Gd O O O O Gd O Al Al O Gd O O O O Gd O Al Al O Gd O O O O Gd O Al Al O Gd O O O O Gd O Al Al O Gd O O O O Gd O Al Al O Gd O O Ar Ar Ar Ar Ar Ar Ar Ar Ar Ar Ar Ar Ar Ar Ar Ar Ar Ar Ar Ar", "substrate_atoms": 70, "positions_from_the_learned_potential_A": [[3.56, 3.58, 6.8], [3.56, 0.12, 6.8], [2.77, 5.55, 7.48], [0.44, 1.85, 7.53], [5.09, 0.09, 7.8], [5.09, 3.61, 7.8], [4.98, 5.55, 7.75], [2.64, 1.85, 7.86], [1.51, 4.0, 8.74], [1.51, 7.11, 8.74], [4.16, 3.39, 9.34], [4.16, 0.31, 9.34], [0.11, 5.55, 10.08], [2.17, 1.85, 10.24], [2.6, 0.01, 10.33], [2.6, 3.69, 10.33], [3.03, 5.55, 10.41], [5.17, 1.85, 10.64], [1.1, 4.01, 11.45], [1.1, 7.09, 11.45], [3.68, 3.39, 11.9], [3.68, 0.32, 11.9], [2.56, 5.55, 12.77], [0.4, 1.85, 12.9], [0.0, 0.0, 12.98], [0.0, 3.7, 12.98], [4.82, 5.55, 13.07], [2.66, 1.85, 13.2], [1.49, 4.0, 14.11], [1.49, 7.1, 14.11], [4.1, 3.4, 14.49], [4.1, 0.3, 14.49], [0.05, 5.55, 15.41], [2.21, 1.85, 15.54], [2.61, 0.0, 15.62], [2.61, 3.7, 15.62], [3.0, 5.55, 15.71], [5.16, 1.85, 15.84], [1.12, 4.0, 16.75], [1.12, 7.1, 16.75], [3.73, 3.4, 17.13], [3.73, 0.3, 17.13], [2.56, 5.55, 18.05], [0.4, 1.85, 18.18], [0.0, 0.0, 18.26], [0.0, 3.7, 18.26], [4.82, 5.55, 18.34], [2.66, 1.85, 18.48], [1.53, 4.02, 19.34], [1.54, 7.08, 19.34], [4.12, 3.39, 19.8], [4.12, 0.31, 19.8], [0.04, 5.55, 20.61], [2.18, 1.85, 20.81], [2.61, 7.39, 20.92], [2.6, 3.71, 20.91], [3.04, 5.55, 21.02], [5.1, 1.85, 21.17], [1.04, 4.01, 21.89], [1.05, 7.09, 21.9], [3.69, 3.39, 22.52], [3.69, 0.31, 22.52], [2.57, 5.56, 23.39], [0.26, 1.85, 23.47], [0.12, 7.31, 23.44], [0.12, 3.79, 23.44], [4.78, 5.55, 23.68], [2.46, 1.86, 23.83], [1.63, 3.84, 24.46], [1.63, 7.28, 24.46], [1.34, 4.17, 43.6], [3.95, 2.31, 41.72], [1.36, 4.17, 39.8], [3.98, 2.33, 37.82], [1.37, 4.18, 36.0], [3.98, 2.33, 34.17], [1.37, 4.18, 32.35], [4.01, 2.18, 30.33], [1.42, 3.8, 28.44], [4.03, 2.03, 26.49], [1.34, 0.47, 43.6], [3.95, 6.01, 41.72], [1.36, 0.47, 39.8], [3.98, 6.03, 37.82], [1.37, 0.48, 36.0], [3.98, 6.03, 34.17], [1.37, 0.48, 32.35], [3.97, 5.91, 30.52], [1.41, 0.21, 28.55], [4.06, 5.76, 26.96]], "relaxed_positions_A": [[3.56, 3.58, 6.8], [3.56, 0.12, 6.8], [2.77, 5.55, 7.48], [0.44, 1.85, 7.53], [5.09, 0.09, 7.8], [5.09, 3.61, 7.8], [4.98, 5.55, 7.75], [2.64, 1.85, 7.86], [1.51, 4.0, 8.74], [1.51, 7.11, 8.74], [4.16, 3.39, 9.34], [4.16, 0.31, 9.34], [0.11, 5.55, 10.08], [2.17, 1.85, 10.24], [2.6, 0.01, 10.33], [2.6, 3.69, 10.33], [3.03, 5.55, 10.41], [5.17, 1.85, 10.64], [1.1, 4.01, 11.45], [1.1, 7.09, 11.45], [3.68, 3.39, 11.9], [3.68, 0.32, 11.9], [2.56, 5.55, 12.77], [0.4, 1.85, 12.9], [0.0, 0.0, 12.98], [0.0, 3.7, 12.98], [4.82, 5.55, 13.07], [2.66, 1.85, 13.2], [1.49, 4.0, 14.11], [1.49, 7.1, 14.11], [4.1, 3.4, 14.49], [4.1, 0.3, 14.49], [0.05, 5.55, 15.41], [2.21, 1.85, 15.54], [2.61, 0.0, 15.62], [2.61, 3.7, 15.62], [3.0, 5.55, 15.71], [5.16, 1.85, 15.84], [1.12, 4.0, 16.75], [1.12, 7.1, 16.75], [3.73, 3.4, 17.13], [3.73, 0.3, 17.13], [2.56, 5.55, 18.05], [0.4, 1.85, 18.18], [0.0, 0.0, 18.26], [0.0, 3.7, 18.26], [4.82, 5.55, 18.34], [2.66, 1.85, 18.48], [1.5, 3.99, 19.37], [1.5, 7.11, 19.37], [4.1, 3.4, 19.79], [4.1, 0.3, 19.79], [0.04, 5.55, 20.64], [2.23, 1.85, 20.88], [2.61, 7.39, 20.93], [2.61, 3.71, 20.93], [3.0, 5.55, 21.0], [5.12, 1.85, 21.18], [1.08, 3.99, 21.95], [1.08, 7.12, 21.95], [3.72, 3.43, 22.52], [3.72, 0.27, 22.52], [2.56, 5.55, 23.41], [0.21, 1.85, 23.54], [0.13, 7.32, 23.48], [0.13, 3.79, 23.48], [4.81, 5.55, 23.71], [2.47, 1.85, 23.83], [1.62, 3.82, 24.51], [1.63, 7.29, 24.51], [1.35, 4.08, 43.46], [3.96, 2.22, 41.58], [1.37, 4.08, 39.66], [3.99, 2.24, 37.68], [1.38, 4.09, 35.86], [3.99, 2.24, 34.04], [1.38, 4.09, 32.21], [3.96, 2.17, 30.29], [1.36, 3.97, 28.39], [3.95, 2.02, 26.57], [1.35, 0.38, 43.46], [3.96, 5.92, 41.58], [1.37, 0.38, 39.66], [3.99, 5.94, 37.68], [1.38, 0.39, 35.86], [3.99, 5.94, 34.04], [1.38, 0.39, 32.21], [4.0, 5.85, 30.34], [1.38, 0.24, 28.39], [3.98, 5.75, 26.81]], "largest_force_eV_per_A": 0.057}, "run_times": ["structure search with the learned potential PET-MAD and D3 (90 atoms): 182 s on 16 vCPUs (AMD EPYC).", "r²SCAN+rVV10 potentials and edges of a bulk crystal in our DFT code (20 atoms): 5 s on 16 vCPUs (AMD EPYC).", "HSE06 band edges of a bulk crystal in our DFT code (20 atoms): 28 s on 16 vCPUs (AMD EPYC).", "r²SCAN+rVV10 potentials and edges of a bulk crystal in our DFT code (1 atoms): 9 s on 16 vCPUs (Intel Xeon).", "HSE06 band edges of a bulk crystal in our DFT code (1 atoms): 5 s on 16 vCPUs (AMD EPYC).", "r²SCAN+rVV10 relaxation of a slab in our DFT code, 2 runs (70 to 90 atoms): 84 to 332 s each on 16 vCPUs (AMD EPYC, Intel Xeon).", "r²SCAN+rVV10 single point of a slab in our DFT code, 2 runs (70 to 90 atoms): 59 to 177 s each on 16 vCPUs (AMD EPYC, Intel Xeon).", "r²SCAN+rVV10 relaxation of a slab in our DFT code (20 atoms): 22 s on 16 vCPUs (Intel Xeon).", "r²SCAN+rVV10 single point of a slab in our DFT code (20 atoms): 14 s on 16 vCPUs (Intel Xeon)."]}